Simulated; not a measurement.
{"material": "P2₁/c HfO₂(10-1) on R-3m MgCN₂(01-12)", "family": "junctions of semiconductors and insulators", "design": {"substrate": "MgCN2", "film": "HfO2", "fit": 1}, "method": "One abrupt interface between two stoichiometric slabs in vacuum, at 0 K, with the film strained to the substrate. Indices are on the axes of each space group's standard setting. Each crystal was relaxed beforehand in r²SCAN+rVV10 in VASP. The learned potential PET-MAD ranked its faces and endings, and with D3 chose the arrangement, and but for magnetic metals and some other magnets set the film's thinning and inner displacements and each slab's far face, which DFT holds as they are. r²SCAN+rVV10 in our DFT code (PAW, 480 eV, dipole correction) relaxed up to 6 Å on each side of the interface, and the same atoms of each slab alone, for up to three pairs of endings. The values are those of the pair with the highest work of separation less the cost of its two cuts, which is the potential's less what the bare slabs gain in DFT. Band edges are those of the unstrained bulk crystals in HSE06, plus any spin–orbit shift from r²SCAN in VASP, lined up by the atoms' potentials in each slab's middle, and followed to the interface along any field there.", "check_against_measurements": {"summary": "The valence offsets were compared with published measurements on 103 pairs, whatever face was measured, and the conduction offsets on 40, many of them derived from measured gaps. They were 0.91 and 0.93 eV off (root mean square). Half of the valence offsets were within 0.38 eV, but 19 missed by over 1 eV, and the worst by 3.9 eV. Sorted afterwards, those with a face that is said to be made neutral by a partly filled plane, or with a warning of a field, did no better than predicting no change, and those with a gap of over 6 eV were about 1.2 eV off. The work and the dipole are unchecked. About a fifth of the library was added after this comparison: most of its magnets, ordered alloys and semimetals, every crystal of over 24 atoms, and those with Pr, Nd or a noble gas.", "properties": {"valence offset": {"bar": "missed, with a mean error in a change of 0.92 eV, against a bar of 0.35 and 1.76 for predicting no change", "least_change_taken_as_resolved": "0.95 eV"}, "conduction offset": {"bar": "missed, with a mean error in a change of 0.70 eV, against a bar of 0.35 and 1.42 for predicting no change", "least_change_taken_as_resolved": "0.95 eV"}}}, "known_limit": "Our DFT code often warns that a k-mesh, which is shifted off Γ, lacks the crystal's symmetry. For 107 bulk crystals with that warning, the HSE06 gaps were within 0.1 eV of VASP's. Its effect on the slabs is untested.", "warnings": ["Nothing tests how far the two crystals would react in time, or whether this interface could be grown. Other faces, endings or oxygen contents can give very different values."], "caution": "Some of these results are doubtful; see the notes after them.", "substrate": {"formula": "MgCN2", "space_group": "R-3m", "lattice_lengths_A": [3.243, 3.243, 14.116], "face": "(01-12)", "cells_in_the_ending": 1, "outer_planes_before_relaxing": "N, MgC at 0.5 Å, N at 0.9 Å, N at 2.6 Å", "on_the_relaxed_bare_face": "each element's outermost atom lies at a depth of 0.0 Å for N, 0.3 Å for C and 0.5 Å for Mg", "hse06_gap_eV": 5.03, "r2scan_rvv10_gap_without_spin_orbit_coupling_eV": 4.21, "spin_orbit_coupling_included": false, "bare_ionisation_energy_eV": 6.16, "bare_electron_affinity_eV": 1.13}, "film": {"formula": "HfO2", "space_group": "P2_1/c", "lattice_lengths_A": [5.093, 5.17, 5.267], "face": "(10-1)", "cells_in_the_ending": 1, "outer_planes_before_relaxing": "O, HfO at 0.7 Å, HfO at 1.1 Å, O₂ at 1.9 Å (the cut goes through a plane of O₂, and leaves it partly filled, with O)", "on_the_relaxed_bare_face": "each element's outermost atom lies at a depth of 0.0 Å for O and 0.9 Å for Hf", "note": "The lattice lengths are the unstrained crystal's, and the bare levels the strained film's.", "hse06_gap_eV": 5.67, "r2scan_rvv10_gap_without_spin_orbit_coupling_eV": 4.57, "spin_orbit_coupling_included": true, "bare_ionisation_energy_eV": 7.57, "bare_electron_affinity_eV": 1.9}, "fit": "1 cell of HfO₂(10-1) on 2 of MgCN₂(01-12), with [010] along [01-1-1], in 32.8 Å² and 116 atoms; the film is strained by −2.1% and −3.2% in the plane and +3.1% along its normal", "values": {"valence_offset_eV": -0.68, "conduction_offset_eV": -0.04, "work_of_separation_J_per_m2": 1.53, "shortest_distance_across_A": 1.94, "interface_dipole_eV": 0.73, "alignment": "between types I and II, as the two conduction edges are nearly level"}, "standard_errors": {}, "definitions": {"valence_offset_eV": "The film's valence edge less the substrate's.", "conduction_offset_eV": "The film's conduction edge less the substrate's.", "work_of_separation_J_per_m2": "The energy to part the interface into two relaxed slabs, with the film still strained.", "shortest_distance_across_A": "The shortest distance between an atom of the substrate and one of the film.", "interface_dipole_eV": "How far joining raises the film's levels against the substrate's, from where a common vacuum level puts them."}, "search": ["the learned potential PET-MAD, with D3's dispersion, relaxed 32 placings, and has a work of separation of 1.53 J/m² for this one", "MgCN₂ ends, before relaxing and in one cell of its face, in N, MgC at 0.5 Å, N at 0.9 Å, N at 2.6 Å", "HfO₂ ends, before relaxing and in one cell of its face, in O, HfO at 0.7 Å, HfO at 1.1 Å, O₂ at 1.9 Å (the cut goes through a plane of O₂, and leaves it partly filled, with O)"], "other_endings": [], "bonding": "shortest distance across 1.94 Å (O–Mg, the film's atom first); contacts within 1.17 times their covalent radii and 0.7 Å of both atoms' shortest: O–Mg 6.1 per nm² at 1.94–2.24 Å, Hf–N 6.1 per nm² at 2.26–2.38 Å", "structure": {"cell_A": [[0.0, 5.064, 0.0], [-6.486, 0.0, 0.0], [0.0, 0.0, 51.2]], "symbols": "N Mg C N N Mg C N N Mg C N N Mg C N N Mg C N N Mg C N N Mg C N N Mg C N N Mg C N N Mg C N N Mg C N N Mg C N N Mg C N N Mg C N O Hf O O Hf O O Hf O O Hf O O Hf O O Hf O O Hf O O Hf O O Hf O O Hf O O Hf O O Hf O O Hf O O Hf O O Hf O O Hf O O Hf O O Hf O O Hf O O Hf O", "substrate_atoms": 56, "positions_from_the_learned_potential_A": [[-1.62, 2.48, 6.58], [-0.0, 3.78, 7.02], [-1.62, 1.31, 6.9], [-1.62, 0.13, 7.27], [-0.0, 3.56, 9.15], [-1.62, 4.95, 9.51], [-3.24, 2.41, 9.56], [-3.24, 1.26, 9.97], [-1.62, 4.58, 11.69], [-3.24, 0.91, 12.15], [-1.62, 3.44, 12.15], [-1.62, 2.3, 12.6], [-0.0, 0.56, 14.3], [-1.62, 1.95, 14.76], [-0.0, 4.48, 14.76], [-3.24, 3.34, 15.21], [-1.62, 1.59, 16.91], [-3.24, 2.99, 17.37], [-1.62, 0.46, 17.37], [-1.62, 4.38, 17.82], [-6.48, 2.62, 19.53], [-1.61, 4.02, 19.96], [-3.24, 1.49, 19.98], [-3.24, 0.36, 20.43], [-1.61, 3.69, 22.11], [-3.19, 5.06, 22.54], [-1.56, 2.58, 22.63], [-1.52, 1.47, 23.12], [-4.87, 2.48, 6.58], [-3.24, 3.78, 7.02], [-4.86, 1.31, 6.9], [-4.86, 0.13, 7.27], [-3.24, 3.56, 9.15], [-4.87, 4.95, 9.51], [-0.0, 2.41, 9.56], [-0.0, 1.26, 9.97], [-4.86, 4.58, 11.69], [0.0, 0.91, 12.15], [-4.86, 3.44, 12.15], [-4.86, 2.3, 12.6], [-3.24, 0.56, 14.3], [-4.86, 1.95, 14.76], [-3.24, 4.48, 14.76], [-6.49, 3.34, 15.21], [-4.86, 1.59, 16.91], [0.0, 2.99, 17.37], [-4.86, 0.46, 17.37], [-4.86, 4.38, 17.82], [-3.25, 2.63, 19.54], [-4.87, 4.03, 19.98], [-6.48, 1.49, 19.99], [-6.49, 0.35, 20.44], [-4.89, 3.64, 22.19], [-0.05, 5.02, 22.62], [-4.9, 2.49, 22.6], [-4.9, 1.33, 22.98], [-5.51, 2.9, 44.62], [-3.79, 3.26, 43.7], [-1.93, 2.2, 43.74], [-2.2, 4.66, 43.51], [-0.43, 3.53, 43.31], [-5.08, 4.57, 42.85], [-4.02, 1.93, 42.3], [-2.11, 1.06, 41.98], [-0.2, 2.14, 41.78], [-0.64, 4.69, 41.38], [-5.25, 0.66, 41.21], [-3.38, 4.97, 40.77], [-2.3, 2.46, 40.38], [-0.47, 3.19, 39.8], [-5.04, 2.17, 39.65], [-5.46, 4.66, 39.35], [-3.55, 3.61, 39.23], [-1.69, 4.28, 38.6], [-0.66, 1.75, 38.36], [-5.26, 1.1, 37.75], [-3.35, 2.12, 37.61], [-3.8, 4.69, 37.31], [-1.89, 0.65, 37.16], [-0.01, 0.0, 36.56], [-5.46, 2.53, 36.32], [-3.57, 3.19, 35.72], [-1.66, 2.16, 35.57], [-2.12, 4.65, 35.27], [-0.21, 3.63, 35.13], [-4.81, 4.28, 34.53], [-3.77, 1.75, 34.28], [-1.89, 1.1, 33.68], [-6.46, 2.12, 33.54], [-0.43, 4.69, 33.24], [-5.0, 0.65, 33.09], [-3.12, 0.0, 32.49], [-2.08, 2.53, 32.24], [-0.2, 3.19, 31.65], [-4.77, 2.16, 31.5], [-5.23, 4.65, 31.2], [-3.32, 3.63, 31.05], [-1.43, 4.28, 30.46], [-0.4, 1.75, 30.21], [-5.03, 1.07, 29.58], [-3.13, 2.13, 29.45], [-3.53, 4.69, 29.15], [-1.63, 0.66, 29.0], [-6.29, 4.96, 28.49], [-5.18, 2.39, 27.99], [-3.33, 3.2, 27.57], [-1.48, 2.15, 27.44], [-1.85, 4.68, 27.02], [-6.47, 3.6, 26.86], [-4.62, 4.49, 26.61], [-3.41, 2.12, 25.8], [-1.65, 1.01, 25.43], [-6.36, 2.14, 25.44], [-0.12, 4.73, 24.91], [-4.8, 0.78, 25.16], [-3.1, 4.97, 24.48]], "relaxed_positions_A": [[-1.62, 2.48, 6.58], [-0.0, 3.78, 7.02], [-1.62, 1.31, 6.9], [-1.62, 0.13, 7.27], [-0.0, 3.56, 9.15], [-1.62, 4.95, 9.51], [-3.24, 2.41, 9.56], [-3.24, 1.26, 9.97], [-1.62, 4.58, 11.69], [-3.24, 0.91, 12.15], [-1.62, 3.44, 12.15], [-1.62, 2.3, 12.6], [0.0, 0.56, 14.3], [-1.62, 1.95, 14.76], [0.0, 4.48, 14.76], [-3.24, 3.34, 15.21], [-1.62, 1.59, 16.91], [-3.24, 2.99, 17.37], [-1.62, 0.46, 17.37], [-1.62, 4.38, 17.82], [-6.48, 2.62, 19.53], [-1.61, 4.02, 19.97], [-3.24, 1.5, 19.98], [-3.24, 0.36, 20.42], [-1.61, 3.69, 22.11], [-3.19, 5.06, 22.55], [-1.57, 2.58, 22.62], [-1.53, 1.46, 23.1], [-4.87, 2.48, 6.58], [-3.24, 3.78, 7.02], [-4.86, 1.31, 6.9], [-4.86, 0.13, 7.27], [-3.24, 3.56, 9.15], [-4.87, 4.95, 9.51], [-0.0, 2.41, 9.56], [-0.0, 1.26, 9.97], [-4.86, 4.58, 11.69], [0.0, 0.91, 12.15], [-4.86, 3.44, 12.15], [-4.86, 2.3, 12.6], [-3.24, 0.56, 14.3], [-4.86, 1.95, 14.76], [-3.24, 4.48, 14.76], [-6.49, 3.34, 15.21], [-4.86, 1.59, 16.91], [0.0, 2.99, 17.37], [-4.86, 0.46, 17.37], [-4.86, 4.38, 17.82], [-3.25, 2.64, 19.53], [-4.87, 4.03, 19.99], [-6.48, 1.49, 19.99], [-6.49, 0.35, 20.44], [-4.88, 3.65, 22.19], [-0.05, 5.01, 22.67], [-4.9, 2.5, 22.59], [-4.9, 1.33, 22.97], [-5.52, 2.91, 44.62], [-3.79, 3.27, 43.69], [-1.93, 2.21, 43.73], [-2.2, 4.68, 43.5], [-0.43, 3.54, 43.3], [-5.08, 4.58, 42.85], [-4.02, 1.94, 42.29], [-2.11, 1.07, 41.97], [-0.2, 2.16, 41.77], [-0.64, 4.7, 41.37], [-5.25, 0.68, 41.2], [-3.38, 4.98, 40.77], [-2.3, 2.47, 40.37], [-0.47, 3.2, 39.79], [-5.04, 2.18, 39.64], [-5.46, 4.67, 39.34], [-3.55, 3.62, 39.23], [-1.69, 4.29, 38.59], [-0.66, 1.76, 38.35], [-5.26, 1.11, 37.75], [-3.35, 2.13, 37.6], [-3.8, 4.7, 37.3], [-1.89, 0.66, 37.15], [-0.01, 0.01, 36.55], [-5.46, 2.54, 36.31], [-3.57, 3.2, 35.71], [-1.66, 2.17, 35.57], [-2.12, 4.66, 35.26], [-0.21, 3.64, 35.12], [-4.81, 4.29, 34.52], [-3.77, 1.76, 34.28], [-1.89, 1.11, 33.67], [-6.46, 2.13, 33.53], [-0.43, 4.7, 33.23], [-5.0, 0.66, 33.08], [-3.12, 0.01, 32.48], [-2.08, 2.54, 32.23], [-0.2, 3.2, 31.64], [-4.77, 2.17, 31.49], [-5.23, 4.66, 31.19], [-3.32, 3.64, 31.04], [-1.44, 4.29, 30.45], [-0.4, 1.76, 30.2], [-5.03, 1.08, 29.57], [-3.13, 2.14, 29.44], [-3.53, 4.7, 29.14], [-1.63, 0.67, 29.0], [-6.29, 4.97, 28.48], [-5.18, 2.39, 27.97], [-3.33, 3.22, 27.57], [-1.47, 2.17, 27.44], [-1.85, 4.69, 27.01], [-6.47, 3.61, 26.86], [-4.62, 4.51, 26.6], [-3.4, 2.14, 25.79], [-1.65, 1.03, 25.44], [-6.36, 2.16, 25.42], [-0.11, 4.75, 24.89], [-4.79, 0.8, 25.16], [-3.1, 4.98, 24.48]], "largest_force_eV_per_A": 0.042}, "notes_on_the_results": {"warnings": ["In the slab of HfO₂, the elements' potentials have shifted from the bulk's by amounts that differ by 0.27 eV, and their mean places its edges.", "HfO₂'s bare levels, and so the dipole, are those of its partly filled plane, and may be far from a real surface's. So may the line-up, where the crystals hardly bond."]}, "run_times": ["structure search with the learned potential PET-MAD and D3 (116 atoms): 311 s on 16 vCPUs (AMD EPYC).", "r²SCAN+rVV10 potentials and edges of a bulk crystal in our DFT code, 2 runs (4 to 12 atoms): 4 to 13 s each on 16 vCPUs (AMD EPYC).", "HSE06 band edges of a bulk crystal in our DFT code, 2 runs (4 to 12 atoms): 6 to 9 s each on 16 vCPUs (AMD EPYC).", "r²SCAN+rVV10 relaxation of a slab in our DFT code, 3 runs (56 to 116 atoms): 72 to 881 s each on 16 vCPUs (AMD EPYC, Intel Xeon).", "r²SCAN+rVV10 single point of a slab in our DFT code, 3 runs (56 to 116 atoms): 32 to 102 s each on 16 vCPUs (Intel Xeon)."]}